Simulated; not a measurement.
{"material": "amorphous As₁₆Si₈Te₇₆", "family": "chalcogenide glasses", "design": {"Ge": 0, "As": 16, "Sb": 0, "Si": 8, "Ga": 0, "chalcogens": {"Te": 100}}, "nominal_atomic_percent": {"As": 16, "Si": 8, "Te": 76.0}, "method": "One small cell of this glass, which a learned potential quenched from the melt. r²SCAN-D3 in the DFT code relaxed the atoms without spin, in a cell whose volume the potential had set, and HSE06 was run on the result. A gap lies between a cell's highest filled and lowest empty levels at Γ. The gap without tail states leaves about four orbitals per hundred atoms out of each band. The formation energy is from the elements' crystals, with no correction. The quench is many orders of magnitude faster than any real melt's, and the glass has no hydrogen or pores, so a deposited film may be denser or lighter. This composition may crystallise or unmix when it is really melted. In tests r²SCAN-D3 lowered the potential's resting cells by 20 to 75 meV/atom, so the potential's structures are approximate.", "check_against_measurements": "None of these values has been checked against measurements.", "atoms_in_the_cell": {"As": 12, "Si": 6, "Te": 59}, "shows_crystalline_order": false, "formation_energy_ev_per_atom": 0.087, "r2scan_gap_ev": 0.629, "r2scan_gap_without_tail_states_ev": 0.964, "hse06_gap_ev": 0.861, "hse06_gap_without_tail_states_ev": 1.278, "relaxation": {"converged": true, "steps": 27, "energy_change_ev": -2.394, "largest_force_left_ev_per_angstrom": 0.035}, "structure_from_the_learned_potential": {"cubic_cell_side_angstrom": 13.876, "positions_angstrom": {"As": [[12.77, 6.745, 0.132], [8.132, 12.024, 10.398], [9.116, 4.411, 6.113], [7.035, 0.381, 12.877], [9.808, 9.041, 5.455], [8.624, 10.004, 13.136], [11.543, 12.832, 3.983], [0.222, 9.082, 2.829], [2.003, 6.008, 2.274], [9.931, 4.613, 9.629], [10.423, 1.375, 10.961], [10.785, 10.912, 2.513]], "Si": [[9.181, 6.056, 7.871], [9.563, 11.128, 6.707], [2.153, 1.121, 10.385], [10.457, 11.492, 10.372], [0.496, 4.523, 11.476], [0.871, 6.709, 8.497]], "Te": [[6.299, 7.574, 11.499], [7.898, 2.712, 2.553], [8.498, 0.494, 9.348], [9.183, 13.09, 5.131], [6.878, 3.251, 6.862], [4.273, 1.747, 9.11], [3.824, 6.643, 5.834], [1.367, 11.722, 5.623], [13.256, 4.143, 13.713], [2.218, 11.037, 12.693], [3.143, 5.626, 8.864], [0.13, 1.682, 5.143], [2.644, 1.122, 12.879], [1.361, 12.745, 9.523], [3.365, 1.079, 6.504], [7.56, 5.306, 12.451], [0.155, 2.594, 9.845], [1.415, 7.509, 0.16], [6.251, 0.085, 1.508], [1.067, 13.605, 3.341], [3.792, 7.725, 3.224], [1.16, 9.221, 8.442], [11.62, 11.575, 8.122], [11.786, 13.14, 11.774], [6.98, 7.141, 8.349], [7.435, 3.798, 9.979], [2.87, 11.348, 1.487], [12.443, 6.992, 2.767], [2.953, 5.153, 11.644], [5.729, 13.781, 5.572], [10.768, 3.092, 7.654], [9.094, 2.031, 13.152], [13.083, 6.41, 10.382], [4.788, 11.611, 11.769], [3.719, 2.475, 3.055], [3.924, 9.214, 8.592], [5.694, 11.173, 0.794], [13.741, 0.754, 0.832], [2.024, 4.519, 5.388], [12.017, 3.193, 3.729], [5.915, 3.969, 4.118], [4.029, 12.024, 8.855], [7.209, 6.551, 1.556], [13.068, 10.081, 5.118], [10.582, 9.256, 11.487], [9.677, 4.908, 2.578], [13.668, 5.896, 6.348], [11.129, 0.978, 2.15], [9.33, 8.305, 1.175], [6.867, 10.208, 3.453], [12.966, 10.686, 1.079], [9.505, 12.165, 0.597], [3.583, 4.327, 0.984], [7.472, 10.868, 8.122], [10.977, 7.779, 7.458], [7.309, 8.113, 5.601], [4.699, 11.326, 4.782], [5.073, 7.967, 0.198], [5.208, 2.211, 12.261]]}}, "structure_relaxed_by_dft": {"cubic_cell_side_angstrom": 13.876, "positions_angstrom": {"As": [[12.804, 7.012, 0.011], [8.092, 12.085, 10.203], [8.947, 4.591, 6.341], [7.225, 0.577, 12.839], [9.767, 9.007, 5.534], [8.528, 9.879, 12.931], [11.719, 13.023, 3.862], [0.371, 9.235, 2.564], [1.824, 5.93, 2.158], [9.822, 4.776, 9.919], [10.54, 1.384, 10.97], [11.067, 11.088, 2.415]], "Si": [[9.137, 6.197, 8.11], [9.508, 11.203, 6.579], [2.198, 0.803, 10.747], [10.387, 11.404, 10.209], [0.488, 4.409, 11.592], [0.785, 6.267, 8.276]], "Te": [[6.239, 8.303, 11.753], [8.176, 2.649, 2.613], [8.626, 0.609, 9.342], [9.286, 13.118, 4.931], [6.617, 3.694, 7.135], [4.436, 1.311, 9.642], [4.128, 6.337, 5.503], [1.231, 11.946, 5.64], [13.251, 4.362, 13.876], [2.728, 11.085, 12.812], [2.792, 4.74, 8.632], [0.248, 1.766, 5.041], [2.919, 0.509, 13.212], [1.126, 12.617, 9.766], [3.134, 0.724, 6.975], [7.003, 5.554, 12.418], [0.146, 2.227, 10.351], [1.517, 7.614, 0.096], [6.305, 0.31, 1.395], [1.196, 13.659, 3.242], [3.358, 7.82, 3.307], [1.296, 8.633, 7.664], [11.53, 11.716, 7.994], [11.663, 12.976, 11.738], [7.037, 7.49, 8.514], [7.314, 3.913, 10.024], [3.219, 11.27, 1.727], [12.503, 7.227, 2.661], [2.926, 5.105, 11.407], [5.098, 13.765, 5.28], [10.64, 3.297, 7.91], [9.27, 2.224, 13.124], [13.124, 6.219, 10.309], [5.298, 11.422, 11.826], [3.946, 2.51, 3.026], [3.311, 9.029, 9.543], [6.302, 11.326, 1.179], [0.436, 1.088, 0.525], [2.027, 4.302, 5.201], [12.024, 3.17, 3.672], [6.102, 3.972, 4.015], [3.406, 11.598, 8.535], [7.1, 6.64, 1.489], [13.147, 10.065, 4.863], [10.422, 9.114, 11.233], [9.688, 4.972, 2.475], [13.571, 5.675, 6.059], [11.325, 1.029, 2.038], [9.333, 8.194, 0.888], [6.784, 10.247, 3.742], [13.147, 10.911, 0.792], [9.433, 12.104, 0.619], [3.594, 4.39, 0.988], [7.309, 11.323, 7.859], [11.007, 7.806, 7.519], [7.347, 7.894, 5.772], [4.265, 11.076, 4.83], [5.017, 8.306, 0.437], [5.277, 2.36, 12.401]]}}, "run_times": ["a learned potential's quench at 0.5 K/ps in LAMMPS, 4 melts to a run, 4 runs (400 atoms): 4,935 to 6,932 s each on 4 vCPUs (AMD EPYC, Intel Xeon).", "a learned potential's quench of 6 small cells in LAMMPS (77 atoms): 183 s on 4 vCPUs (AMD EPYC).", "r²SCAN-D3 relaxation, 6 runs (77 to 82 atoms): 195 to 509 s each on 16 vCPUs (AMD EPYC, Intel Xeon).", "r²SCAN-D3 single point, 6 runs (77 to 82 atoms): 10 to 20 s each on 16 vCPUs (AMD EPYC, Intel Xeon).", "HSE06 single point, 6 runs (77 to 82 atoms): 38 to 60 s each on 16 vCPUs (AMD EPYC, Intel Xeon)."]}